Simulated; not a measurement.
{"formula": "Ca4Ni4Si3", "space_group": "Cmcm", "property": "orbital make-up of the electronic states", "method": {"name": "r²SCAN, with Löwdin's projections of the states", "program": "our DFT code", "known_error": "In our tests on 61 crystals, our DFT code and VASP agreed within 0.05 eV on a centre and 1 point on a share nine times in ten, but another choice of orbitals often changes a share by 10 to 60% of itself, and typically moves a centre by 0.1 eV, or by 0.3 for an early metal's d and 0.7 for a metal's p."}, "notes": ["Our DFT code projects the states on free atoms' orbitals, made orthogonal by Löwdin's method, and our own script averages over energy, so counts and shares are approximate.", "A shell's centre is the mean energy of the middle 80% of its filled states, over all its element's atoms, and its marks are the means around their 10% and 90% points. Its count includes its share of the bonds, so a formally empty shell has one too.", "Energies are from the Fermi level, and states are counted down to −12 eV, or −17 for Si 3p. A shell may have gaps between its marks, so its centre is a mean and needn't be a level. Weight in a distant band can pull a mark far out, and the centre too.", "Densities of states are of both spins, and are converged to about 5%, except beside narrow peaks and in dips. Those at the Fermi level are averaged over about 0.1 eV, so beside a steep edge they take in its tail.", "The rest of the states lies in shells that aren't named, such as most elements' outer s, or in no orbital, as between the atoms. Most metals' empty p shells aren't projected on, so their neighbours' counts and shares take in part of that weight.", "The empty d shell of Ca is projected on for the shares, and not for the counts.", "The d shell of Ca is wide enough to take in part of the neighbours' states, so its weight at the Fermi level can be too high."], "structure": {"cell": {"a": 4.055, "b": 10.38, "c": 19.422}, "sites": [["Ca", "4a", 0, 0, 0], ["Ca", "4c", 0, 0.2619, 0.25], ["Ca", "8f", 0, 0.4466, 0.6498], ["Ni", "8f", 0, 0.1581, 0.6431], ["Ni", "8f", 0, 0.2727, 0.5342], ["Si", "4c", 0, 0.9573, 0.25], ["Si", "8f", 0, 0.284, 0.0849]], "relaxed_in": "r²SCAN", "starting_structure": "a guess, made by putting other elements into another crystal's structure, and relaxing or resizing it with learned potentials"}, "values": {"filled_shells": {"Ni 3d": {"electrons_per_atom": 9.0, "centre_eV": -2.0, "lower_mark_eV": -3.4, "upper_mark_eV": -1.0}, "Si 3p": {"electrons_per_atom": 3.7, "centre_eV": -2.81, "lower_mark_eV": -4.9, "upper_mark_eV": -0.6}}, "states_at_the_fermi_level_per_eV_per_atom": 0.39, "mean_states_per_eV_per_atom_in_ranges_from_the_fermi_level": {"−1.5 to 0 eV": 0.85, "−0.3 to 0 eV": 0.41, "0 to 0.3 eV": 0.52, "0 to 1.5 eV": 0.54}, "shares_at_the_fermi_level_percent": {"Ni 3d": 40, "Si 3p": 25, "Ca 3d": 21, "the rest": 14}, "states_at_the_fermi_level_per_eV_per_atom_of_its_element": {"Ca 3d": 0.23, "Ni 3d": 0.43, "Si 3p": 0.36}}, "ground_state": {"method": "r²SCAN", "program": "our DFT code", "energy_above_hull_meV_per_atom": 5, "magnetic_order": "none"}, "notes_on_the_results": {"notes": ["Within 1.5 eV of the Fermi level the density of states, per eV and atom and averaged over about 0.1 eV, is highest (1.65) at −1.25 eV. Within 1.5 eV of the Fermi level it is lowest (0.37) at −0.05 eV."]}, "run_times": {"this_property": ["Our DFT code, r²SCAN single point with density of states, 2 runs (22 atoms, 300 k-points, 1,156-point k-mesh for the density of states): 93 s to 2.7 min each on 16 vCPUs.", "Of these, the runs added for the analysis of the shells (methods run: r²SCAN) used 25 vCPU-minutes.", "Of these, the runs added for the analysis of the Fermi level (methods run: r²SCAN) used 43 vCPU-minutes.", "A calculation may also rest on runs that weren't added for it."]}}